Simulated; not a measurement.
{"property": "local vibrational modes of a defect", "host": "β-Ga₂O₃", "formula": "Ga2O3", "defect": "Si on a site of Ga paired with Ti on a site of Ga", "symbol": "Si_Ga–Ti_Ga", "charge": "+1", "space_group_of_the_host": "C2/m", "series": ["Local modes of Si on a site of Ga paired with another defect, in β-Ga₂O₃", "Local modes of Si_Ga–Ti_Ga in β-Ga₂O₃, by charge", "Local modes of Si_Ga–Ti_Ga(+1) across hosts"], "method": "Every value is calculated by DFT, and not measured, in the plane-wave PAW program VASP 6.6.1, and is in the meta-GGA r²SCAN unless it's under another method's name. The cell has 80 sites, on the lattice of r²SCAN in our DFT code, with one mean-value k-point, a cutoff of 500 eV and the PAW files Ga_d_GW, O_GW_new, Si and Ti_sv_GW. Its charge has a uniform background, and its forces no correction for that. Each run began with a rough one in PBEsol, from neutral atoms, whose mismatch in charge can set off a BRMIX warning there. The form and spin that it starts from were the lowest at this charge in HSE06, in a search of many sites, shapes and spins in our DFT code, on an earlier build, in which this charge is stable for some Fermi levels. That leaves out states whose carrier spreads into the host's bands. Such a search misses a lower form in about 4% of cases. r²SCAN relaxed that start, and moved the light atom (Si#1) by ±0.02 Å along three axes. The other force constants began as the perfect supercell's in r²SCAN, with guessed springs for new bonds. Those that a local mode needs were then calculated, by further moves along it, until at least 95% of it lay along calculated moves. That analysis is by our own code. To compare methods, the screened hybrid HSE06 and the GGAs PBEsol and RPBE were each set to relax the defect in that cell, and to move it there along the highest of those modes, up to three (only the highest of a degenerate set), allowing for a small change in their shape. All keep that one lattice. Each method's own would change its values. There is no dispersion term, spin–orbit coupling, temperature or zero-point expansion of the lattice.", "lab_check": "For modes of heavier atoms, r²SCAN passed a check against 45 measured lines in semiconductors, with none in an oxide. It found no mode for one. Its harmonic values of the rest were 2.0% off on average and 9% at worst, and its changes between defects in one host were 8% off, with the right sign in 269 of the 270 that were over 3%. HSE06 was about 2% off, and PBEsol and RPBE 3 to 4% too low. Over both H and heavier atoms, 45 isotope shifts were 4.6% off. Most of the measured lines were read in abstracts, reviews and tables, and no mode in a gap of the host's bands was among them.", "known_error": "In 95 defects in oxides, nitrides and other crystals with wide gaps, a cell of about twice this size changed local modes by 0.5% on average and 2.6% at most, but for one that relaxed otherwise. A 2×2×2 k-mesh changed those of about 120 defects by 0.2% on average and 3% at most. Harder PAW files at 950 eV changed 115 defects' modes by 0.5% on average and 7% at most. Moving every atom changed three defects' by at most 0.2%. A mode near a band's edge can count as local in one cell and not in another, and one can be missed if it's weakly localised, above all in a gap, or if it lies mostly on a displaced neighbour. Under 1,000 cm⁻¹ HSE06's values, which come from its forces, are now and then rough. ", "definitions": "A local mode here lies outside the perfect crystal's phonon bands (over 1% above their top, or in a gap and 2.5% clear of them), and has at least 30% of its kinetic energy on the light atoms and their neighbours. The defect's other atoms may have modes of their own, which are given apart, and only where they were calculated and lie over 2% above the bands. The point group is that of the atoms within about 3 Å of the defect, to 0.05 Å. Modes that it makes degenerate are given as one, at their mean, since the cell's shape and its k-points can split them, and can lower the point group too. Wavenumbers are harmonic unless they're called anharmonic, and are for each element's commonest isotope. Whether a mode shows in infrared absorption or Raman scattering isn't calculated. A light atom's force constants and own wavenumbers are with every other atom held, along its three principal axes, and aren't lines of a spectrum. Its quartiles are those of the wavenumbers among which its kinetic energy along that axis is shared once all atoms move. Inside the host's bands these are rough, since they rest mostly on the perfect crystal's force constants, and are no sharp lines. A small v is a vacancy.", "structure_in_r²SCAN": {"shape": "One Si lies on a 4-fold site of Ga, with 4 O at 1.65 Å. One Ti lies on a 6-fold site of Ga, with 6 O at 1.96 to 2.14 Å. Those two atoms are 3.30 Å apart.", "point_group": "Cs", "atoms_Å": {"Si#1": "0.000 0.000 0.000", "O#2": "-0.442 -0.002 -1.586", "O#3": "0.884 -1.367 0.263", "O#4": "0.895 1.361 0.263", "O#5": "-1.222 0.008 1.116", "Ti#6": "-3.246 0.000 0.591"}, "largest_force_left_eV/Å": 0.007}, "electrons_in_r²SCAN": {"net_spin_μB": 1, "moments_in_the_atoms'_spheres_μB": {"Ti#6": 0.82}, "least_gap_within_one_spin_at_the_k_point_eV": 0.6, "energies_of_other_net_spins_above_it_unrelaxed_eV": {"3 μB": 4.01}}, "top_of_the_host's_phonon_bands_in_r²SCAN": "809 cm⁻¹, from the force constants of a perfect cell of 170 sites. Those lack the long-range field of the longest longitudinal optical waves, which may lie higher, or in a gap. Without that field a gap among the optical bands can also close, and a mode in it then isn't listed.", "local_modes": [{"r²SCAN_wavenumber_cm⁻¹": 893, "degeneracy": 1, "lies": "10% above the host's phonon bands", "shares_of_its_kinetic_energy": {"Si#1": 0.41, "O#3": 0.28, "O#4": 0.25}, "moves_for_a_longest_of_1": {"Si#1": "-0.01 0.91 -0.08", "O#2": "0.03 -0.04 0.12", "O#3": "0.44 -0.89 0.14", "O#4": "-0.44 -0.83 -0.13", "O#5": "-0.04 -0.04 0.03"}, "changes_of_bonds_with_those_moves": {"Si#1–O#2": -0.2, "Si#1–O#3": 1.77, "Si#1–O#4": -1.68}, "isotopes_in_r²SCAN": [{"change": "³⁰Si in place of ²⁸Si at Si#1", "wavenumber_cm⁻¹": 881, "shift_cm⁻¹": -11.9}], "by_method_cm⁻¹": {"r²SCAN": 893, "HSE06": 904, "PBEsol": 872, "RPBE": 880}, "methods'_range_as_%_of_their_mean": 3.6}, {"r²SCAN_wavenumber_cm⁻¹": 891, "degeneracy": 1, "lies": "10% above the host's phonon bands", "motion": "It mainly stretches O#2–Si#1.", "shares_of_its_kinetic_energy": {"O#2": 0.42, "Si#1": 0.37, "O#5": 0.08}, "moves_for_a_longest_of_1": {"Si#1": "0.04 0.08 0.71", "O#2": "-0.23 0.00 -0.97", "O#3": "-0.04 0.02 -0.03", "O#4": "-0.10 -0.17 -0.04", "O#5": "0.33 -0.01 -0.30"}, "changes_of_bonds_with_those_moves": {"Si#1–O#2": 1.69, "Si#1–O#3": -0.11, "Si#1–O#4": -0.4, "Si#1–O#5": -0.89}, "isotopes_in_r²SCAN": [{"change": "³⁰Si in place of ²⁸Si at Si#1", "wavenumber_cm⁻¹": 880, "shift_cm⁻¹": -10.9}, {"change": "¹⁸O in place of ¹⁶O at O#2", "wavenumber_cm⁻¹": 874, "shift_cm⁻¹": -17.0}], "by_method_cm⁻¹": {"r²SCAN": 891, "HSE06": 901, "PBEsol": 865, "RPBE": 879}, "methods'_range_as_%_of_their_mean": 4.1}, {"r²SCAN_wavenumber_cm⁻¹": 859, "degeneracy": 1, "lies": "6% above the host's phonon bands", "shares_of_its_kinetic_energy": {"Si#1": 0.32, "O#3": 0.23, "O#4": 0.22, "O#5": 0.11}, "moves_for_a_longest_of_1": {"Si#1": "-0.91 0.01 0.03", "O#2": "0.06 0.00 0.05", "O#3": "0.53 -0.84 0.15", "O#4": "0.53 0.83 0.15", "O#5": "0.57 0.00 -0.39", "Ti#6": "0.05 0.00 0.02"}, "changes_of_bonds_with_those_moves": {"Si#1–O#2": -0.28, "Si#1–O#3": 1.49, "Si#1–O#4": 1.48, "Si#1–O#5": -1.37}, "isotopes_in_r²SCAN": [{"change": "³⁰Si in place of ²⁸Si at Si#1", "wavenumber_cm⁻¹": 851, "shift_cm⁻¹": -8.8}], "by_method_cm⁻¹": {"r²SCAN": 859, "HSE06": 869, "PBEsol": 831, "RPBE": 845}, "methods'_range_as_%_of_their_mean": 4.4}, {"r²SCAN_wavenumber_cm⁻¹": 831, "degeneracy": 1, "lies": "3% above the host's phonon bands, but so near them that the longest longitudinal optical waves, which the cell lacks, may reach it", "motion": "It's mostly a motion of other atoms, with under a tenth of its kinetic energy on Si#1.", "shares_of_its_kinetic_energy": {"O#5": 0.41, "O#2": 0.19, "O#4": 0.16, "O#3": 0.15, "Si#1": 0.03}, "moves_for_a_longest_of_1": {"Si#1": "0.18 -0.01 -0.08", "O#2": "-0.17 0.01 -0.67", "O#3": "0.24 -0.56 0.06", "O#4": "0.25 0.57 0.06", "O#5": "-0.83 0.01 0.56"}, "changes_of_bonds_with_those_moves": {"Si#1–O#2": 0.66, "Si#1–O#3": 0.51, "Si#1–O#4": 0.54, "Si#1–O#5": 1.18}, "isotopes_in_r²SCAN": [{"change": "³⁰Si in place of ²⁸Si at Si#1", "wavenumber_cm⁻¹": 830, "shift_cm⁻¹": -1.1}, {"change": "¹⁸O in place of ¹⁶O at O#5", "no_value": "It then mixes with other modes, or no longer counts as local."}]}], "light_atoms_in_r²SCAN": [{"atom": "Si#1", "neighbours_Å": {"O#2": 1.646, "O#3": 1.649, "O#4": 1.65, "O#5": 1.655}, "principal_axes": [{"axis": "0.01 -1.00 -0.03", "force_constant_eV/Å²": 44.3, "own_wavenumber_cm⁻¹": 657, "quartiles_cm⁻¹": [380, 560, 890]}, {"axis": "-0.11 -0.03 0.99", "force_constant_eV/Å²": 41.9, "own_wavenumber_cm⁻¹": 638, "quartiles_cm⁻¹": [320, 510, 890]}, {"axis": "0.99 0.01 0.11", "force_constant_eV/Å²": 37.5, "own_wavenumber_cm⁻¹": 604, "quartiles_cm⁻¹": [280, 460, 860]}]}], "bonds_by_method_Å": {"mean from Si#1 to O#2, O#3, O#4 and O#5": {"r²SCAN": 1.65, "HSE06": 1.647, "PBEsol": 1.659, "RPBE": 1.656}}, "host_crystal": {"primitive_cell_Å": ["0.0000 3.0398 0.0000", "-1.3888 0.0000 5.6410", "6.1283 -1.5199 0.0022"], "supercell_matrices": {"80 sites": [[-1, 1, -1], [2, 0, -1], [-3, -1, -1]]}}, "run_times": ["r²SCAN relaxation, force constants and local modes, in VASP, in the small cell (80 atoms): 8,376 s on 16 vCPUs (AMD EPYC).", "HSE06 relaxation and displacements, in VASP, in the small cell (80 atoms): 21,823 s on 32 vCPUs (Intel Xeon).", "PBEsol relaxation and displacements, in VASP, in the small cell (80 atoms): 2,292 s on 16 vCPUs (Intel Xeon).", "RPBE relaxation and displacements, in VASP, in the small cell (80 atoms): 2,855 s on 16 vCPUs (AMD EPYC).", "r²SCAN single point at another spin, in VASP, in the small cell (80 atoms): 357 s on 16 vCPUs (Intel Xeon)."]}